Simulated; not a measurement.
{"formula": "CaRhIn6", "space_group": "P4/mmm", "property": "orbital make-up of the electronic states", "method": {"name": "r²SCAN, with Löwdin's projections of the states", "program": "our DFT code", "known_error": "In our tests on 61 crystals, our DFT code and VASP agreed within 0.05 eV on a centre and 1 point on a share nine times in ten, but another choice of orbitals often changes a share by 10 to 60% of itself, and typically moves a centre by 0.1 eV, or by 0.3 for an early metal's d and 0.7 for a metal's p."}, "notes": ["Our DFT code projects the states on free atoms' orbitals, made orthogonal by Löwdin's method, and our own script averages over energy, so counts and shares are approximate.", "A shell's centre is the mean energy of the middle 80% of its filled states, over all its element's atoms, and its marks are the means around their 10% and 90% points. Its count includes its share of the bonds, so a formally empty shell has one too.", "Energies are from the Fermi level, and states are counted down to −12 eV, or −17 for In 5s and In 5p. A shell may have gaps between its marks, so its centre is a mean and needn't be a level. Weight in a distant band can pull a mark far out, and the centre too.", "Densities of states are of both spins, and are converged to about 5%, except beside narrow peaks and in dips. Those at the Fermi level are averaged over about 0.1 eV, so beside a steep edge they take in its tail.", "The rest of the states lies in shells that aren't named, such as most elements' outer s, or in no orbital, as between the atoms. Most metals' empty p shells aren't projected on, so their neighbours' counts and shares take in part of that weight.", "The empty d shell of Ca is projected on for the shares, and not for the counts.", "The d shell of Ca is wide enough to take in part of the neighbours' states, so its weight at the Fermi level can be too high.", "These states are calculated without spin–orbit coupling, which would split In 5p."], "structure": {"cell": {"a": 4.556, "c": 9.62}, "sites": [["Ca", "1a", 0, 0, 0], ["Rh", "1b", 0, 0, 0.5], ["In", "2h", 0.5, 0.5, 0.1423], ["In", "4i", 0, 0.5, 0.3408]], "relaxed_in": "r²SCAN", "starting_structure": "a guess, made by putting other elements into a known structure and scaling its cell"}, "values": {"filled_shells": {"Rh 4d": {"electrons_per_atom": 8.5, "centre_eV": -2.26, "lower_mark_eV": -3.9, "upper_mark_eV": -1.1}, "In 5s": {"electrons_per_atom": 1.1, "centre_eV": -5.83, "lower_mark_eV": -8.7, "upper_mark_eV": -2.1}, "In 5p": {"electrons_per_atom": 2.1, "centre_eV": -3.11, "lower_mark_eV": -7.3, "upper_mark_eV": -0.6}}, "states_at_the_fermi_level_per_eV_per_atom": 0.31, "mean_states_per_eV_per_atom_in_ranges_from_the_fermi_level": {"−1.5 to 0 eV": 0.52, "−0.3 to 0 eV": 0.34, "0 to 0.3 eV": 0.34, "0 to 1.5 eV": 0.35}, "shares_at_the_fermi_level_percent": {"In 5p": 64, "Rh 4d": 12, "In 5s": 10, "Ca 3d": 9, "the rest": 4}, "states_at_the_fermi_level_per_eV_per_atom_of_its_element": {"Ca 3d": 0.21, "Rh 4d": 0.3, "In 5s": 0.043, "In 5p": 0.26}}, "ground_state": {"method": "r²SCAN", "program": "our DFT code", "energy_above_hull_meV_per_atom": 55, "magnetic_order": "none"}, "notes_on_the_results": {"notes": ["Within 1.5 eV of the Fermi level the density of states, per eV and atom and averaged over about 0.1 eV, is highest (0.73) at the lower end of that range. Within 1.5 eV of the Fermi level it is lowest (0.23) at +0.85 eV."]}, "run_times": {"this_property": ["Our DFT code, r²SCAN single point with density of states, 2 runs (8 atoms, 256 k-points, 1,575-point k-mesh for the density of states): 11 to 14 s each on 16 vCPUs (AMD EPYC).", "Of these, the runs added for the analysis of the shells (methods run: r²SCAN) used 3.7 vCPU-minutes.", "Of these, the runs added for the analysis of the Fermi level (methods run: r²SCAN) used 2.9 vCPU-minutes.", "A calculation may also rest on runs that weren't added for it."]}}